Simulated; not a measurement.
{"formula": "Ba2SiS8O28", "space_group": "P2_1/c", "property": "elastic stiffness", "method": {"name": "r²SCAN, from the stresses under strains of about 1% with the atoms relaxed, at 0 K", "program": "dft", "known_error": "In our tests of r²SCAN on semiconductors and insulators without moments, the bulk modulus was typically 6% from the measured one (167 crystals), and the shear modulus 4%, mostly too high (57)."}, "notes": ["The constants are the independent ones, in Voigt's notation, with x along a and y in the plane of a and b.", "The first three moduli are a polycrystal's, as Hill's means of Reuss's and Voigt's bounds, and they give the sound speeds and the Debye temperature. The hydrostatic bulk modulus is a single crystal's, in the limit of zero pressure. The minimum conductivity is Cahill's estimate of what vibrations alone would carry in the same solid fully disordered, at high temperature, and isn't the crystal's.", "An elastically stable crystal can still have unstable vibrations.", "The remaining notes are on the crystal's structure and ground state.", "The gap in r²SCAN is typically 20 to 30% too narrow, by our tests."], "values": {"bulk_modulus_GPa": 18.8, "shear_modulus_GPa": 9.8, "young_modulus_GPa": 25.1, "poisson_ratio": 0.28, "elastically_stable": true, "elastic_constants_GPa": {"C11": 29.6, "C12": 13.2, "C13": 12.3, "C22": 31.2, "C23": 12.7, "C33": 33.4, "C44": 13.0, "C55": 11.8, "C66": 6.9, "C15": -1.6, "C25": -2.0, "C35": -2.0, "C46": -0.1}, "density_g_per_cm3": 2.7, "hydrostatic_bulk_modulus_GPa": 18.6, "bulk_modulus_bounds_GPa": [18.6, 19.0], "shear_modulus_bounds_GPa": [9.6, 10.1], "universal_anisotropy_index": 0.29, "bulk_over_shear_modulus": 1.91, "young_moduli_along_x_y_z_GPa": [22.3, 23.4, 26.2], "linear_compressibilities_along_x_y_z_per_TPa": [19.5, 17.6, 16.6], "longitudinal_sound_speed_km_per_s": 3.44, "transverse_sound_speed_km_per_s": 1.91, "mean_sound_speed_km_per_s": 2.12, "debye_temperature_K": 251, "minimum_lattice_thermal_conductivity_W_per_m_K": 0.64}, "structure": {"cell": {"a": 7.335, "b": 13.597, "c": 13.617, "beta": 114.26}, "sites": [["Ba", "4e", 0.3476, 0.1396, 0.659], ["Si", "2a", 0, 0, 0], ["S", "4e", 0.1222, 0.7082, 0.5812], ["S", "4e", 0.19, 0.5323, 0.892], ["S", "4e", 0.2565, 0.0753, 0.2231], ["S", "4e", 0.2594, 0.1413, 0.9406], ["O", "4e", 0.0217, 0.0497, 0.6573], ["O", "4e", 0.0385, 0.7129, 0.0074], ["O", "4e", 0.0359, 0.1812, 0.8655], ["O", "4e", 0.0812, 0.0188, 0.1404], ["O", "4e", 0.1284, 0.6146, 0.5232], ["O", "4e", 0.2103, 0.0726, 0.3253], ["O", "4e", 0.2188, 0.0562, 0.0004], ["O", "4e", 0.2439, 0.1776, 0.1963], ["O", "4e", 0.2678, 0.0055, 0.4999], ["O", "4e", 0.3103, 0.6049, 0.8695], ["O", "4e", 0.3053, 0.7238, 0.6725], ["O", "4e", 0.3345, 0.1087, 0.8652], ["O", "4e", 0.3657, 0.2172, 0.0141], ["O", "4e", 0.4409, 0.0262, 0.243]], "relaxed_in": "r²SCAN", "starting_structure": "a guess, made by putting other elements into another crystal's structure, and relaxing or resizing it with learned potentials"}, "ground_state": {"method": "r²SCAN", "program": "dft", "energy_above_hull_meV_per_atom": 0, "magnetic_order": "none"}, "run_times": {"this_property": ["r²SCAN relaxation in a fixed cell for the elastic constants, 9 runs (78 atoms, 20 k-points): from 70 s (5 steps) to 4.6 min (8 steps) on 16 vCPUs (Intel Xeon), summing to 27 min."]}}